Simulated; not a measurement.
{"material": "amorphous Si₆₆La₂₂Al₁₂ oxynitride with 36% N", "family": "silicate, aluminate and oxynitride glasses", "design": {"Al": 12, "Mg": 0, "Sr": 0, "La": 22, "Y": 0, "Sc": 0, "Ta": 0, "Ti": 0, "nitrogen": 36}, "nominal_atomic_percent": {"Si": 25.87, "La": 8.62, "Al": 4.7, "O": 38.91, "N": 21.89}, "method": "One small cell of this glass, which a learned potential quenched from the melt. r²SCAN in the DFT code relaxed the atoms without spin, in a cell whose volume the potential had set, and HSE06 was run on the result. A gap lies between a cell's highest filled and lowest empty levels at Γ, so tail and defect states count. The formation energy is from the elements' crystals and O₂ and N₂ molecules, with no correction. The quench is many orders of magnitude faster than any real melt's, and the glass has no hydrogen or pores, so a deposited film may be denser or lighter. This composition may crystallise, unmix or lose nitrogen when it is really melted.", "check_against_measurements": "None of these values has been checked against measurements.", "atoms_in_the_cell": {"Al": 4, "La": 6, "N": 18, "O": 32, "Si": 22}, "shows_crystalline_order": false, "formation_energy_ev_per_atom": -2.366, "r2scan_gap_ev": 3.517, "hse06_gap_ev": 4.781, "relaxation": {"converged": true, "steps": 9, "energy_change_ev": -0.135, "largest_force_left_ev_per_angstrom": 0.031}, "structure_from_the_learned_potential": {"cubic_cell_side_angstrom": 10.269, "positions_angstrom": {"Al": [[2.545, 7.928, 6.52], [6.322, 4.888, 1.209], [3.114, 2.545, 7.257], [1.724, 1.484, 2.291]], "La": [[8.65, 4.862, 4.341], [8.469, 1.309, 4.264], [4.931, 7.767, 9.292], [1.357, 8.774, 0.041], [8.648, 6.771, 7.559], [5.089, 5.398, 6.151]], "N": [[6.716, 2.894, 5.042], [0.183, 4.425, 1.027], [7.094, 8.389, 0.119], [7.653, 10.114, 2.259], [3.863, 2.424, 8.959], [1.172, 0.665, 3.879], [1.51, 3.515, 6.972], [3.083, 0.97, 6.247], [4.255, 4.168, 4.193], [7.821, 5.611, 0.451], [0.371, 0.929, 6.593], [5.59, 0.569, 0.422], [5.971, 0.454, 6.112], [4.111, 8.721, 5.707], [2.632, 5.627, 2.265], [6.651, 8.629, 4.523], [1.117, 8.984, 5.599], [6.606, 2.039, 8.265]], "O": [[1.508, 4.561, 4.485], [9.791, 5.346, 8.784], [9.344, 2.439, 8.241], [7.331, 5.709, 6.001], [2.546, 6.147, 6.289], [4.724, 3.047, 6.622], [10.197, 5.788, 6.054], [5.236, 2.0, 2.807], [6.601, 4.319, 2.854], [4.645, 5.261, 8.54], [1.151, 8.617, 2.436], [4.308, 7.292, 3.471], [2.206, 3.252, 2.371], [4.721, 9.767, 2.998], [8.339, 2.872, 0.266], [8.175, 0.473, 9.784], [3.108, 0.808, 1.497], [8.491, 9.58, 6.336], [3.327, 7.871, 0.859], [2.703, 4.474, 10.114], [9.419, 3.065, 5.653], [9.704, 7.153, 0.462], [6.497, 8.158, 7.296], [5.21, 6.276, 1.224], [9.299, 9.049, 3.988], [5.32, 3.758, 0.384], [0.385, 1.65, 1.167], [2.771, 8.187, 8.253], [4.638, 10.228, 8.253], [10.19, 8.731, 8.126], [7.981, 7.305, 2.541], [9.076, 2.952, 2.828]], "Si": [[0.662, 9.236, 3.8], [4.918, 8.647, 4.161], [4.192, 4.012, 9.533], [1.353, 5.005, 6.074], [10.098, 9.6, 6.796], [1.655, 0.506, 5.527], [8.025, 7.248, 0.879], [8.094, 1.982, 9.156], [6.122, 2.168, 6.509], [4.681, 0.742, 1.915], [7.177, 10.018, 0.627], [2.793, 4.44, 3.511], [5.632, 3.294, 3.728], [9.483, 5.467, 0.064], [1.877, 4.504, 1.207], [4.372, 10.193, 6.585], [7.826, 8.774, 3.244], [9.617, 2.898, 1.301], [5.164, 1.324, 9.135], [0.031, 2.591, 6.932], [6.871, 9.23, 6.147], [3.851, 6.79, 1.965]]}}, "structure_relaxed_by_dft": {"cubic_cell_side_angstrom": 10.269, "positions_angstrom": {"Al": [[2.527, 7.926, 6.524], [6.281, 4.889, 1.229], [3.093, 2.537, 7.288], [1.757, 1.498, 2.295]], "La": [[8.621, 4.9, 4.368], [8.484, 1.338, 4.251], [4.94, 7.754, 9.305], [1.326, 8.721, 10.25], [8.645, 6.805, 7.612], [5.1, 5.396, 6.166]], "N": [[6.716, 2.937, 5.077], [0.187, 4.401, 1.001], [7.123, 8.372, 0.111], [7.672, 10.122, 2.239], [3.838, 2.4, 8.991], [1.219, 0.654, 3.866], [1.503, 3.528, 6.978], [3.061, 0.95, 6.3], [4.244, 4.156, 4.199], [7.792, 5.596, 0.479], [0.352, 0.94, 6.548], [5.616, 0.559, 0.422], [5.961, 0.466, 6.103], [4.096, 8.723, 5.706], [2.631, 5.641, 2.267], [6.664, 8.629, 4.522], [1.118, 8.993, 5.596], [6.593, 2.036, 8.277]], "O": [[1.505, 4.576, 4.493], [9.687, 5.207, 8.752], [9.339, 2.396, 8.215], [7.34, 5.769, 5.998], [2.567, 6.148, 6.29], [4.697, 3.025, 6.634], [10.214, 5.837, 6.072], [5.295, 2.0, 2.819], [6.588, 4.35, 2.88], [4.664, 5.219, 8.537], [1.103, 8.588, 2.422], [4.328, 7.306, 3.458], [2.197, 3.275, 2.372], [4.743, 9.778, 3.0], [8.374, 2.859, 0.245], [8.197, 0.457, 9.765], [3.155, 0.86, 1.521], [8.482, 9.571, 6.359], [3.312, 7.89, 0.843], [2.706, 4.506, 10.112], [9.419, 3.102, 5.656], [9.704, 7.09, 0.354], [6.479, 8.148, 7.299], [5.181, 6.293, 1.203], [9.301, 9.112, 3.998], [5.29, 3.739, 0.426], [0.409, 1.623, 1.171], [2.717, 8.184, 8.264], [4.638, 10.212, 8.256], [10.195, 8.759, 8.123], [8.07, 7.328, 2.537], [9.085, 2.945, 2.81]], "Si": [[0.666, 9.251, 3.779], [4.924, 8.661, 4.158], [4.189, 3.992, 9.553], [1.357, 5.031, 6.079], [10.086, 9.613, 6.785], [1.664, 0.493, 5.518], [8.051, 7.232, 0.876], [8.095, 1.964, 9.143], [6.104, 2.184, 6.522], [4.72, 0.756, 1.93], [7.198, 10.007, 0.613], [2.79, 4.446, 3.513], [5.636, 3.304, 3.744], [9.438, 5.391, 0.031], [1.88, 4.518, 1.205], [4.376, 10.192, 6.583], [7.848, 8.794, 3.241], [9.636, 2.866, 1.292], [5.149, 1.303, 9.151], [0.027, 2.605, 6.918], [6.868, 9.227, 6.156], [3.837, 6.816, 1.96]]}}, "run_times": ["a learned potential's quench at 7 K/ps in LAMMPS, 4 melts to a run, 4 runs (398 atoms): 3,497 to 3,609 s each on 4 vCPUs (Intel Xeon).", "a learned potential's quench of 6 small cells in LAMMPS (79 atoms): 204 s on 4 vCPUs (AMD EPYC).", "r²SCAN relaxation, 6 runs (79 to 82 atoms): 32 to 79 s each on 16 vCPUs (AMD EPYC, Intel Xeon).", "r²SCAN single point, 6 runs (79 to 82 atoms): 5 to 22 s each on 16 vCPUs (AMD EPYC, Intel Xeon).", "HSE06 single point, 6 runs (79 to 82 atoms): 11 to 44 s each on 16 vCPUs (AMD EPYC, Intel Xeon)."]}